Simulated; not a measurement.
{"series": "Adsorption of compounds of Al on GaN(0001), with NH₂ on three in four of the top Ga atoms and NH₃ on the rest", "what_changes": "the ligands", "about": "These values are gathered from the members' own records, and the series may have further members that aren't given here. A pair of members is compared in the methods that have both. The methods disagree on it if two put it in opposite orders, each by more than any stated margin, and it's otherwise too close to tell if one is within that margin. Signs are counted likewise. A percentage is null where the mean size is within the margin. Agreement between methods doesn't show that they're right.", "quantities": [{"quantity": "adsorption energy, in eV", "methods_and_checks": ["Plane-wave PAW DFT, with one adsorbate in a periodic slab's cell. A learned potential proposed the poses, r²SCAN+rVV10 relaxed the best, and the other functionals took its lowest structure, which they relaxed again on metals and left as it was elsewhere, so another form may be lower in them. Each value is for the lowest structure found in which the adsorbate stays whole, counted from the clean slab and the free adsorbate, and is negative for binding. A member that reacted in every start, or in effect in its lowest structure, is missing. Reactions weren't searched for and no barrier was calculated, so a member with no remark on a lower product may be only metastable too. Members can also differ in their cell, as each one's coverage shows, and unlike surfaces in their slab's thickness and in how fully they're ended."], "members": [{"member": "AlCl3", "note": "1.0 per nm²; Al bonded to the surface's N at 1.96 Å, hydrogen-bonded; counted from the monomer, though its vapour can be largely dimers; its class is unchecked against measurements", "r²SCAN+rVV10": -1.91, "rev-vdW-DF2": -1.65, "RPBE-D3": -1.72, "HSE06-D3": -2.04, "ωB97M-V": -1.88}, {"member": "AlMe2Cl", "note": "1.0 per nm²; Al bonded to the surface's N at 2.03 Å, hydrogen-bonded; counted from the monomer, though its vapour can be largely dimers; its class is unchecked against measurements", "r²SCAN+rVV10": -1.4, "rev-vdW-DF2": -1.15, "RPBE-D3": -1.24, "HSE06-D3": -1.46, "ωB97M-V": -1.38}, {"member": "AlMe3", "note": "1.0 per nm²; Al bonded to the surface's N at 2.09 Å; counted from the monomer, though its vapour can be largely dimers; its class is unchecked against measurements", "r²SCAN+rVV10": -1.15, "rev-vdW-DF2": -0.91, "RPBE-D3": -0.99, "HSE06-D3": -1.17, "ωB97M-V": -1.13}, {"member": "AlMe2(OiPr)", "note": "1.0 per nm²; Al bonded to the surface's N at 2.01 Å, hydrogen-bonded; counted from the monomer, though its vapour can be largely dimers; its class is unchecked against measurements", "r²SCAN+rVV10": -1.54, "rev-vdW-DF2": -1.28, "RPBE-D3": -1.28, "HSE06-D3": -1.6, "ωB97M-V": -1.51}, {"member": "AlEt3", "note": "1.0 per nm²; Al bonded to the surface's N at 2.10 Å; counted from the monomer, though its vapour can be largely dimers; its class is unchecked against measurements", "r²SCAN+rVV10": -1.21, "rev-vdW-DF2": -0.95, "RPBE-D3": -1.07, "HSE06-D3": -1.23, "ωB97M-V": -1.23}], "agreement": {"margin": 0.05, "all methods": {"on_each_member's_sign": {"agree": 5, "disagree": 0}, "on_each_pair's_order": {"agree": 8, "disagree": 0, "too_close_to_tell": 2}}, "rev-vdW-DF2 against r²SCAN+rVV10": {"on_each_member's_sign": {"agree": 5, "disagree": 0}, "on_each_pair's_order": {"agree": 9, "disagree": 0, "too_close_to_tell": 1}, "mean_difference": 0.254, "mean_absolute_difference_as_percent_of_the_mean_size": 17.6, "mean_absolute_difference_in_changes_between_members_as_percent_of_their_mean_size": 2.7}, "RPBE-D3 against r²SCAN+rVV10": {"on_each_member's_sign": {"agree": 5, "disagree": 0}, "on_each_pair's_order": {"agree": 9, "disagree": 0, "too_close_to_tell": 1}, "mean_difference": 0.182, "mean_absolute_difference_as_percent_of_the_mean_size": 12.6, "mean_absolute_difference_in_changes_between_members_as_percent_of_their_mean_size": 14.6}, "HSE06-D3 against r²SCAN+rVV10": {"on_each_member's_sign": {"agree": 5, "disagree": 0}, "on_each_pair's_order": {"agree": 10, "disagree": 0}, "mean_difference": -0.058, "mean_absolute_difference_as_percent_of_the_mean_size": 4.0, "mean_absolute_difference_in_changes_between_members_as_percent_of_their_mean_size": 14.1}, "ωB97M-V against r²SCAN+rVV10": {"on_each_member's_sign": {"agree": 5, "disagree": 0}, "on_each_pair's_order": {"agree": 10, "disagree": 0}, "mean_difference": 0.016, "mean_absolute_difference_as_percent_of_the_mean_size": 1.7, "mean_absolute_difference_in_changes_between_members_as_percent_of_their_mean_size": 5.9}}}]}